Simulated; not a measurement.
{"series": "Pairs of an interstitial H with a defect on a site of O in monoclinic ZrO2, at the charge 0", "what_changes": "the partner", "about": "These values are gathered from the members' own records, and the series may have further members that aren't given here. A pair of members is compared in the methods that have both. The methods disagree on it if two put it in opposite orders, each by more than any stated margin, and it's otherwise too close to tell if one is within that margin. Signs are counted likewise. A percentage is null where the mean size is within the margin. Agreement between methods doesn't show that they're right.", "quantities": [{"quantity": "the relaxation volume, in Å³", "methods_and_checks": ["Plane-wave PAW DFT, from supercells' stresses, with each method on its own lattice. Against measurements, and as a share of their mean size, HSE06 missed the volumes of 12 dopants in Si, Ge, GaAs and diamond by 20% on average, the pressure shifts of 16 levels in Si, Ge, GaAs and InP by 19%, and the traceless dipoles of 6 defects in Si and diamond by 26%, with every clear sign right. Most of those levels' shifts are largely the band's own. No other host was checked, and so no oxide or nitride."], "members": [{"member": "Cl on a site of O", "HSE06": 5.4, "DD-r²SCAN": 5.1, "r²SCAN": 5.5}, {"member": "F on a site of O", "HSE06": 1.5, "DD-r²SCAN": 1.3, "r²SCAN": 1.7}, {"member": "N on a site of O", "HSE06": 1.3, "DD-r²SCAN": 0.3, "r²SCAN": 0.4}], "agreement": {"margin": 0.7, "all methods": {"on_each_member's_sign": {"agree": 2, "disagree": 0, "too_close_to_tell": 1}, "on_each_pair's_order": {"agree": 2, "disagree": 0, "too_close_to_tell": 1}}, "DD-r²SCAN against HSE06": {"on_each_member's_sign": {"agree": 2, "disagree": 0, "too_close_to_tell": 1}, "on_each_pair's_order": {"agree": 2, "disagree": 0, "too_close_to_tell": 1}, "mean_difference": -0.5, "mean_absolute_difference_as_percent_of_the_mean_size": 18.3, "mean_absolute_difference_in_changes_between_members_as_percent_of_their_mean_size": 19.5}, "r²SCAN against HSE06": {"on_each_member's_sign": {"agree": 2, "disagree": 0, "too_close_to_tell": 1}, "on_each_pair's_order": {"agree": 2, "disagree": 0, "too_close_to_tell": 1}, "mean_difference": -0.2, "mean_absolute_difference_as_percent_of_the_mean_size": 14.6, "mean_absolute_difference_in_changes_between_members_as_percent_of_their_mean_size": 26.8}}}]}